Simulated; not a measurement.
{"material": "P-4m2 HgCdTe₂(001) [zincblende (100)] on Fm-3m Mg₂Si(110)", "family": "junctions of semiconductors and insulators", "design": {"substrate": "Mg2Si", "film": "HgCdTe2", "fit": 1}, "method": "One abrupt interface between two stoichiometric slabs in vacuum, at 0 K, with the film strained to the substrate. Indices are on the axes of each space group's standard setting. Each crystal was relaxed beforehand in r²SCAN+rVV10 in VASP. The learned potential PET-MAD ranked its faces and endings, and with D3 chose the arrangement, and but for magnetic metals and some other magnets set the film's thinning and inner displacements and each slab's far face, which DFT holds as they are. r²SCAN+rVV10 in our DFT code (PAW, 480 eV, dipole correction) relaxed up to 6 Å on each side of the interface, and the same atoms of each slab alone, for up to three pairs of endings. The values are those of the pair with the highest work of separation less the cost of its two cuts, which is the potential's less what the bare slabs gain in DFT. Band edges are those of the unstrained bulk crystals in HSE06, plus any spin–orbit shift from r²SCAN in VASP, lined up by the atoms' potentials in each slab's middle, and followed to the interface along any field there.", "check_against_measurements": {"summary": "The valence offsets were compared with published measurements on 103 pairs, whatever face was measured, and the conduction offsets on 40, many of them derived from measured gaps. They were 0.91 and 0.93 eV off (root mean square). Half of the valence offsets were within 0.38 eV, but 19 missed by over 1 eV, and the worst by 3.9 eV. Sorted afterwards, those with a face that is said to be made neutral by a partly filled plane, or with a warning of a field, did no better than predicting no change, and those with a gap of over 6 eV were about 1.2 eV off. The work and the dipole are unchecked. About a fifth of the library was added after this comparison: most of its magnets, ordered alloys and semimetals, every crystal of over 24 atoms, and those with Pr, Nd or a noble gas.", "properties": {"valence offset": {"bar": "missed, with a mean error in a change of 0.92 eV, against a bar of 0.35 and 1.76 for predicting no change", "least_change_taken_as_resolved": "0.95 eV"}, "conduction offset": {"bar": "missed, with a mean error in a change of 0.70 eV, against a bar of 0.35 and 1.42 for predicting no change", "least_change_taken_as_resolved": "0.95 eV"}}}, "warnings": ["Spin–orbit coupling may close or invert HgCdTe₂'s gap, which these edges don't allow for, so they may be out by a few tenths of an eV.", "Under this face, HgCdTe₂'s ordered cell has planes with unlike shares of Hg and Cd, where a random alloy's are alike. So its bare levels and the values belong to this ordering and ending, and needn't be the alloy's.", "HgCdTe₂ is a small ordered cell, which stands for a crystal whose mixed atoms are usually disordered. Its gap and band edges may differ from a random one's by a few tenths of an eV.", "Nothing tests how far the two crystals would react in time, or whether this interface could be grown. Other faces, endings or oxygen contents can give very different values."], "caution": "Some of these results are doubtful; see the notes after them.", "substrate": {"formula": "Mg2Si", "space_group": "Fm-3m", "lattice_lengths_A": [6.322, 6.322, 6.322], "face": "(110)", "cells_in_the_ending": 1, "outer_planes_before_relaxing": "Mg₂Si, Mg₂Si at 2.2 Å", "on_the_relaxed_bare_face": "each element's outermost atom lies at a depth of 0.0 Å for Si and 0.1 Å for Mg", "hse06_gap_eV": 0.54, "r2scan_rvv10_gap_without_spin_orbit_coupling_eV": 0.4, "spin_orbit_coupling_included": false, "bare_ionisation_energy_eV": 4.21, "bare_electron_affinity_eV": 3.67}, "film": {"formula": "HgCdTe2", "space_group": "P-4m2", "lattice_lengths_A": [4.609, 4.609, 6.555], "face": "(001)", "cells_in_the_ending": 2, "outer_planes_before_relaxing": "Hg, Te₂ at 1.6 Å", "on_the_relaxed_bare_face": "each element's outermost atom lies at a depth of 0.0 Å for Hg, 0.1 Å for Te and 1.8 Å for Cd", "note": "The lattice lengths are the unstrained crystal's, and the bare levels the strained film's.", "hse06_gap_eV": 0.43, "r2scan_rvv10_gap_without_spin_orbit_coupling_eV": 0.29, "spin_orbit_coupling_included": true, "bare_ionisation_energy_eV": 5.08, "bare_electron_affinity_eV": 4.65}, "fit": "4 cells of HgCdTe₂(001) on 3 of Mg₂Si(110), with [1-10] along [001], in 84.8 Å² and 154 atoms; the film is strained by +2.9% and −3.0% in the plane and +0.2% along its normal", "values": {"valence_offset_eV": -0.73, "conduction_offset_eV": -0.84, "work_of_separation_J_per_m2": 0.76, "shortest_distance_across_A": 2.64, "interface_dipole_eV": 0.14, "alignment": "a broken gap (type III), with the lower conduction edge in HgCdTe₂ and the higher valence edge in Mg₂Si"}, "standard_errors": {"valence_offset_eV": 0.2, "conduction_offset_eV": 0.2, "interface_dipole_eV": 0.2}, "definitions": {"valence_offset_eV": "The film's valence edge less the substrate's.", "conduction_offset_eV": "The film's conduction edge less the substrate's.", "work_of_separation_J_per_m2": "The energy to part the interface into two relaxed slabs, with the film still strained.", "shortest_distance_across_A": "The shortest distance between an atom of the substrate and one of the film.", "interface_dipole_eV": "How far joining raises the film's levels against the substrate's, from where a common vacuum level puts them.", "standard_errors": "Rough allowances for tied endings, a field in a slab, charge in r²SCAN's bands or a semimetal's gap on the k-mesh. They aren't statistical, and leave out the method's own error."}, "search": ["the learned potential PET-MAD, with D3's dispersion, relaxed 32 placings, and has a work of separation of 0.87 J/m² for this one", "Mg₂Si ends, before relaxing and in one cell of its face, in Mg₂Si, Mg₂Si at 2.2 Å", "HgCdTe₂(001) is made neutral by a partly filled outer plane, and ends, before relaxing and in 2 cells of its face, in Hg, Te₂ at 1.6 Å", "HgCdTe₂'s indices are on its ordered cell's axes, and its (001) is the (100) face of its parent zincblende"], "other_endings": [], "bonding": "shortest distance across 2.64 Å (Te–Si, the film's atom first); contacts within 1.17 times their covalent radii and 0.7 Å of both atoms' shortest: Te–Si 2.4 per nm² at 2.64 Å, Hg–Mg 4.7 per nm² at 2.77–2.81 Å, Te–Mg 7.1 per nm² at 2.88–2.98 Å", "structure": {"cell_A": [[0.0, 6.322, 0.0], [-13.411, 0.0, 0.0], [0.0, 0.0, 60.48]], "symbols": "Mg Mg Si Mg Mg Si Mg Mg Si Mg Mg Si Mg Mg Si Mg Mg Si Mg Mg Si Mg Mg Si Mg Mg Si Mg Mg Si Mg Mg Si Mg Mg Si Mg Mg Si Mg Mg Si Mg Mg Si Mg Mg Si Mg Mg Si Mg Mg Si Mg Mg Si Mg Mg Si Mg Mg Si Mg Mg Si Mg Mg Si Mg Mg Si Mg Mg Si Mg Mg Si Mg Mg Si Mg Mg Si Mg Mg Si Mg Mg Si Hg Te Te Cd Cd Te Te Hg Hg Te Te Cd Cd Te Te Hg Hg Te Te Cd Cd Te Te Hg Hg Te Te Cd Cd Te Te Hg Hg Te Te Cd Cd Te Te Hg Hg Te Te Cd Cd Te Te Hg Hg Te Te Cd Cd Te Te Hg Hg Te Te Cd Cd Te Te Hg", "substrate_atoms": 90, "positions_from_the_learned_potential_A": [[-8.94, 4.61, 7.56], [-8.94, 1.7, 7.55], [-6.71, 3.16, 7.44], [-6.7, 1.61, 9.67], [-6.7, 4.72, 9.67], [-8.94, 0.0, 9.65], [-8.94, 4.74, 11.93], [-8.94, 1.58, 11.93], [-6.71, 3.16, 11.93], [-6.71, 1.58, 14.16], [-6.71, 4.74, 14.16], [-8.94, 0.0, 14.16], [-8.94, 4.74, 16.4], [-8.94, 1.58, 16.4], [-6.71, 3.16, 16.4], [-6.71, 1.58, 18.63], [-6.71, 4.74, 18.63], [-8.94, 0.0, 18.63], [-8.94, 4.74, 20.87], [-8.94, 1.58, 20.87], [-6.71, 3.16, 20.87], [-6.7, 1.58, 23.08], [-6.71, 4.75, 23.09], [-8.94, 6.32, 22.99], [-8.99, 4.74, 25.19], [-8.91, 1.56, 25.2], [-6.74, 3.16, 25.28], [-7.16, 1.72, 27.89], [-6.85, 4.9, 27.35], [-8.96, 6.31, 27.24], [-4.47, 4.61, 7.56], [-4.47, 1.7, 7.55], [-2.24, 3.16, 7.44], [-2.23, 1.61, 9.67], [-2.23, 4.72, 9.67], [-4.47, 0.0, 9.65], [-4.47, 4.74, 11.93], [-4.47, 1.58, 11.93], [-2.24, 3.16, 11.93], [-2.24, 1.58, 14.16], [-2.24, 4.74, 14.16], [-4.47, 0.0, 14.16], [-4.47, 4.74, 16.4], [-4.47, 1.58, 16.4], [-2.24, 3.16, 16.4], [-2.24, 1.58, 18.63], [-2.24, 4.74, 18.63], [-4.47, 0.0, 18.63], [-4.47, 4.74, 20.87], [-4.47, 1.58, 20.87], [-2.24, 3.16, 20.87], [-2.26, 1.58, 23.14], [-2.22, 4.73, 23.14], [-4.46, 6.32, 23.13], [-4.51, 4.68, 25.33], [-4.59, 1.6, 25.42], [-2.24, 3.16, 25.4], [-2.24, 1.52, 27.61], [-2.23, 4.79, 27.61], [-4.44, 6.3, 27.54], [-0.0, 4.61, 7.56], [-0.0, 1.7, 7.55], [-11.18, 3.16, 7.44], [-11.17, 1.61, 9.67], [-11.17, 4.72, 9.67], [-13.41, 0.0, 9.65], [0.0, 4.74, 11.93], [0.0, 1.58, 11.93], [-11.18, 3.16, 11.93], [-11.18, 1.58, 14.16], [-11.18, 4.74, 14.16], [0.0, 0.0, 14.16], [0.0, 4.74, 16.4], [0.0, 1.58, 16.4], [-11.18, 3.16, 16.4], [-11.18, 1.58, 18.63], [-11.18, 4.74, 18.63], [0.0, 0.0, 18.63], [0.0, 4.74, 20.87], [0.0, 1.58, 20.87], [-11.18, 3.16, 20.87], [-11.17, 1.57, 23.09], [-11.19, 4.74, 23.08], [-0.02, 6.32, 23.13], [-13.31, 4.7, 25.4], [-13.37, 1.63, 25.33], [-11.15, 3.16, 25.27], [-11.03, 1.46, 27.39], [-10.86, 4.64, 27.83], [-0.02, 0.01, 27.53], [-7.28, 1.57, 53.04], [-2.48, 6.07, 52.93], [-5.38, 3.4, 52.93], [-7.29, 4.73, 51.21], [-3.93, 1.57, 51.25], [-5.61, 6.32, 49.59], [-2.25, 3.13, 49.59], [-7.28, 1.56, 47.94], [-3.93, 4.72, 47.94], [-2.25, 6.3, 46.3], [-5.6, 3.14, 46.3], [-7.28, 4.72, 44.66], [-3.93, 1.56, 44.66], [-5.6, 6.3, 43.02], [-2.25, 3.14, 43.02], [-7.28, 1.56, 41.37], [-3.93, 4.72, 41.37], [-2.25, 6.3, 39.73], [-5.6, 3.14, 39.73], [-7.28, 4.72, 38.09], [-3.93, 1.56, 38.09], [-5.6, 6.3, 36.45], [-2.25, 3.14, 36.45], [-7.28, 1.56, 34.81], [-3.93, 4.72, 34.81], [-2.24, 6.29, 33.17], [-5.67, 3.22, 33.11], [-7.39, 4.65, 31.37], [-3.96, 1.56, 31.69], [-5.64, 0.19, 29.87], [-2.26, 3.15, 29.96], [-5.04, 3.37, 28.73], [-0.58, 1.57, 53.04], [-9.18, 6.07, 52.93], [-12.09, 3.4, 52.93], [-0.58, 4.73, 51.21], [-10.64, 1.57, 51.25], [-12.31, 6.32, 49.59], [-8.96, 3.13, 49.59], [-0.57, 1.56, 47.94], [-10.63, 4.72, 47.94], [-8.96, 6.3, 46.3], [-12.31, 3.14, 46.3], [-0.57, 4.72, 44.66], [-10.63, 1.56, 44.66], [-12.31, 6.3, 43.02], [-8.96, 3.14, 43.02], [-0.57, 1.56, 41.37], [-10.63, 4.72, 41.37], [-8.96, 6.3, 39.73], [-12.31, 3.14, 39.73], [-0.57, 4.72, 38.09], [-10.63, 1.56, 38.09], [-12.31, 6.3, 36.45], [-8.96, 3.14, 36.45], [-0.57, 1.56, 34.81], [-10.63, 4.72, 34.81], [-8.94, 6.3, 33.07], [-12.23, 3.06, 33.12], [-0.52, 4.69, 31.68], [-10.47, 1.64, 31.39], [-12.28, 6.15, 29.89], [-9.0, 3.19, 29.58], [-12.9, 2.94, 28.74]], "relaxed_positions_A": [[-8.94, 4.61, 7.56], [-8.94, 1.7, 7.55], [-6.71, 3.16, 7.44], [-6.7, 1.61, 9.67], [-6.7, 4.72, 9.67], [-8.94, 0.0, 9.65], [-8.94, 4.74, 11.93], [-8.94, 1.58, 11.93], [-6.71, 3.16, 11.93], [-6.71, 1.58, 14.16], [-6.71, 4.74, 14.16], [-8.94, 0.0, 14.16], [-8.94, 4.74, 16.4], [-8.94, 1.58, 16.4], [-6.71, 3.16, 16.4], [-6.71, 1.58, 18.63], [-6.71, 4.74, 18.63], [-8.94, 0.0, 18.63], [-8.94, 4.74, 20.87], [-8.94, 1.58, 20.87], [-6.71, 3.16, 20.87], [-6.7, 1.58, 23.08], [-6.71, 4.76, 23.09], [-8.94, 6.32, 22.99], [-8.99, 4.76, 25.2], [-8.9, 1.55, 25.2], [-6.75, 3.16, 25.3], [-7.14, 1.76, 27.84], [-6.82, 4.94, 27.3], [-8.95, 6.32, 27.3], [-4.47, 4.61, 7.56], [-4.47, 1.7, 7.55], [-2.24, 3.16, 7.44], [-2.23, 1.61, 9.67], [-2.23, 4.72, 9.67], [-4.47, 0.0, 9.65], [-4.47, 4.74, 11.93], [-4.47, 1.58, 11.93], [-2.24, 3.16, 11.93], [-2.24, 1.58, 14.16], [-2.24, 4.74, 14.16], [-4.47, 0.0, 14.16], [-4.47, 4.74, 16.4], [-4.47, 1.58, 16.4], [-2.24, 3.16, 16.4], [-2.24, 1.58, 18.63], [-2.24, 4.74, 18.63], [-4.47, 0.0, 18.63], [-4.47, 4.74, 20.87], [-4.47, 1.58, 20.87], [-2.24, 3.16, 20.87], [-2.25, 1.58, 23.15], [-2.22, 4.74, 23.15], [-4.46, 6.32, 23.16], [-4.5, 4.67, 25.33], [-4.59, 1.61, 25.44], [-2.24, 3.16, 25.43], [-2.23, 1.53, 27.65], [-2.23, 4.77, 27.66], [-4.44, 6.31, 27.6], [-0.0, 4.61, 7.56], [-0.0, 1.7, 7.55], [-11.18, 3.16, 7.44], [-11.17, 1.61, 9.67], [-11.17, 4.72, 9.67], [-13.41, 0.0, 9.65], [0.0, 4.74, 11.93], [0.0, 1.58, 11.93], [-11.18, 3.16, 11.93], [-11.18, 1.58, 14.16], [-11.18, 4.74, 14.16], [0.0, 0.0, 14.16], [0.0, 4.74, 16.4], [0.0, 1.58, 16.4], [-11.18, 3.16, 16.4], [-11.18, 1.58, 18.63], [-11.18, 4.74, 18.63], [0.0, 0.0, 18.63], [0.0, 4.74, 20.87], [0.0, 1.58, 20.87], [-11.18, 3.16, 20.87], [-11.17, 1.56, 23.08], [-11.19, 4.74, 23.08], [-0.02, 6.32, 23.16], [-13.3, 4.7, 25.42], [-13.37, 1.64, 25.34], [-11.14, 3.15, 25.3], [-11.05, 1.43, 27.34], [-10.84, 4.61, 27.79], [-0.01, -0.0, 27.59], [-7.28, 1.57, 53.05], [-2.47, 6.07, 52.94], [-5.38, 3.4, 52.93], [-7.28, 4.73, 51.22], [-3.93, 1.57, 51.25], [-5.6, 6.32, 49.6], [-2.24, 3.13, 49.6], [-7.27, 1.56, 47.95], [-3.92, 4.72, 47.95], [-2.24, 6.3, 46.3], [-5.6, 3.14, 46.3], [-7.27, 4.72, 44.66], [-3.92, 1.56, 44.66], [-5.6, 6.3, 43.03], [-2.24, 3.14, 43.03], [-7.27, 1.56, 41.38], [-3.92, 4.72, 41.38], [-2.24, 6.3, 39.73], [-5.6, 3.14, 39.73], [-7.27, 4.72, 38.1], [-3.92, 1.56, 38.1], [-5.6, 6.3, 36.46], [-2.24, 3.14, 36.46], [-7.27, 1.56, 34.81], [-3.92, 4.72, 34.81], [-2.24, 6.3, 33.22], [-5.68, 3.23, 33.16], [-7.38, 4.68, 31.36], [-3.96, 1.57, 31.71], [-5.66, 0.24, 29.92], [-2.25, 3.15, 30.04], [-5.07, 3.4, 28.8], [-0.57, 1.57, 53.05], [-9.17, 6.07, 52.94], [-12.08, 3.4, 52.93], [-0.58, 4.73, 51.22], [-10.63, 1.57, 51.25], [-12.31, 6.32, 49.6], [-8.95, 3.13, 49.6], [-0.57, 1.56, 47.95], [-10.63, 4.72, 47.95], [-8.95, 6.3, 46.3], [-12.3, 3.14, 46.3], [-0.57, 4.72, 44.66], [-10.63, 1.56, 44.66], [-12.3, 6.3, 43.03], [-8.95, 3.14, 43.03], [-0.57, 1.56, 41.38], [-10.63, 4.72, 41.38], [-8.95, 6.3, 39.73], [-12.3, 3.14, 39.73], [-0.57, 4.72, 38.1], [-10.63, 1.56, 38.1], [-12.3, 6.3, 36.46], [-8.95, 3.14, 36.46], [-0.57, 1.56, 34.81], [-10.63, 4.72, 34.81], [-8.94, 6.3, 33.12], [-12.21, 3.04, 33.17], [-0.51, 4.69, 31.71], [-10.46, 1.62, 31.37], [-12.26, 6.11, 29.95], [-8.98, 3.19, 29.63], [-12.84, 2.92, 28.82]], "largest_force_eV_per_A": 0.015}, "notes_on_the_results": {"known_limit": "Our DFT code often warns that a k-mesh, which is shifted off Γ, lacks the crystal's symmetry. For 107 bulk crystals with that warning, the HSE06 gaps were within 0.1 eV of VASP's. Its effect on the slabs is untested. ", "warnings": ["HgCdTe₂'s bare levels, and so the dipole, are those of its partly filled plane, and may be far from a real surface's. So may the line-up, where the crystals hardly bond.", "In r²SCAN's narrower gaps the two crystals' bands overlap, so charge that passes between them may make the offsets too small.", "The joined cell has rearranged, moving an atom of Hg in HgCdTe₂ by 2.9 Å, and another search could end elsewhere.", "Alone, the slab of HgCdTe₂ has rearranged, moving an atom of Hg by 1.5 Å. Its bare levels are that slab's, and the work is measured against it."]}, "run_times": ["structure search with the learned potential PET-MAD and D3 (154 atoms): 274 s on 16 vCPUs (AMD EPYC).", "r²SCAN+rVV10 potentials and edges of a bulk crystal in our DFT code, 2 runs (3 to 4 atoms): 4 to 5 s each on 16 vCPUs (AMD EPYC).", "HSE06 band edges of a bulk crystal in our DFT code, 2 runs (3 to 4 atoms): 7 to 8 s each on 16 vCPUs (AMD EPYC).", "r²SCAN+rVV10 relaxation of a slab in our DFT code, 3 runs (64 to 154 atoms): 48 to 633 s each on 16 vCPUs (AMD EPYC).", "r²SCAN+rVV10 single point of a slab in our DFT code, 3 runs (64 to 154 atoms): 48 to 309 s each on 16 vCPUs (AMD EPYC, Intel Xeon)."]}